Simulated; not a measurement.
{"series": "4 layers of WSe₂, stacked as AbA BcB AbA BcB", "what_changes": "the vertical field", "about": "These values are gathered from the members' own records, and the series may have further members that aren't given here. A pair of members is compared in the methods that have both. The methods disagree on it if two put it in opposite orders, each by more than any stated margin, and it's otherwise too close to tell if one is within that margin. Signs are counted likewise. A percentage is null where the mean size is within the margin. Agreement between methods doesn't show that they're right.", "quantities": [{"quantity": "the gap in the stack, in eV", "methods_and_checks": ["Plane-wave PAW DFT in VASP, for free-standing layers with static nuclei, each in its method's own structure. Any values in HSE06 or the RPA are instead single points on the r²SCAN+rVV10 structures. Each layer's type of structure is assumed, and it may never have been made in that form. A stacking's letters are its planes' sites from the bottom, with capitals for the anions and a space between layers. A step is the electrostatic potential in the vacuum above less that below. The response to a field wasn't checked against measurements. The atoms are held."], "members": [{"member": "−2 V/nm", "r²SCAN+rVV10": 1.018, "rev-vdW-DF2": 0.91, "LDA": 0.874, "HSE06": 1.369}, {"member": "−1 V/nm", "r²SCAN+rVV10": 1.216, "rev-vdW-DF2": 1.039, "LDA": 0.976}, {"member": "−0.4 V/nm", "r²SCAN+rVV10": 1.28, "rev-vdW-DF2": 1.087, "LDA": 1.014}, {"member": "0 V/nm", "r²SCAN+rVV10": 1.297, "rev-vdW-DF2": 1.1, "LDA": 1.024, "HSE06": 1.693}, {"member": "+0.4 V/nm", "r²SCAN+rVV10": 1.286, "rev-vdW-DF2": 1.093, "LDA": 1.02}, {"member": "+1 V/nm", "r²SCAN+rVV10": 1.217, "rev-vdW-DF2": 1.045, "LDA": 0.986}, {"member": "+2 V/nm", "r²SCAN+rVV10": 0.97, "rev-vdW-DF2": 0.896, "LDA": 0.87, "HSE06": 1.325}], "agreement": {"margin": 0.003, "all methods": {"on_each_member's_sign": {"agree": 7, "disagree": 0}, "on_each_pair's_order": {"agree": 20, "disagree": 0, "too_close_to_tell": 1}}, "rev-vdW-DF2 against r²SCAN+rVV10": {"on_each_member's_sign": {"agree": 7, "disagree": 0}, "on_each_pair's_order": {"agree": 20, "disagree": 0, "too_close_to_tell": 1}, "mean_difference": -0.159, "mean_absolute_difference_as_percent_of_the_mean_size": 13.4, "mean_absolute_difference_in_changes_between_members_as_percent_of_their_mean_size": 35.4}, "LDA against r²SCAN+rVV10": {"on_each_member's_sign": {"agree": 7, "disagree": 0}, "on_each_pair's_order": {"agree": 20, "disagree": 0, "too_close_to_tell": 1}, "mean_difference": -0.217, "mean_absolute_difference_as_percent_of_the_mean_size": 18.3, "mean_absolute_difference_in_changes_between_members_as_percent_of_their_mean_size": 50.5}, "HSE06 against r²SCAN+rVV10": {"on_each_member's_sign": {"agree": 3, "disagree": 0}, "on_each_pair's_order": {"agree": 3, "disagree": 0}, "mean_difference": 0.367, "mean_absolute_difference_as_percent_of_the_mean_size": 33.5, "mean_absolute_difference_in_changes_between_members_as_percent_of_their_mean_size": 13.8}}}]}